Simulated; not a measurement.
{"title": "Electromigration barriers: the Pt interstitial in PtAl2", "crystal": {"formula": "PtAl2", "structure": "fluorite", "space group": "Fm-3m (225)", "r²SCAN conventional cell's edges in Å, and its angles": [5.906, 5.906, 5.906, 90.0, 90.0, 90.0]}, "method": "Plane-wave PAW DFT in our DFT code, in a periodic cell of 96 sites, at the perfect crystal's lattice at 0 K, with no spin–orbit coupling or zero-point energy. The learned potential PET-MAD proposed the starting structures, and gives none of the values. Structures and vibrations are r²SCAN's, without spin, with 0.25 eV of Gaussian smearing and k-points about 0.19 Å⁻¹ apart. Energies are single points on an interpolated mesh that is three times as fine, extrapolated from 0.15 eV of smearing to none, each with a search for lower electronic and magnetic states at 0.38 Å⁻¹. PBEsol and RPBE take those structures, scaled to their own volumes of the crystal. The smooth cutoff's middle is 570 eV in r²SCAN and 360 eV in the others. Each energy is corrected to zero pressure, by r²SCAN's stress and bulk modulus.", "lab_check": "This method missed its lab check. The main method differed from the measured values of 12 energies of vacancies' formation and migration by 12% on average; 5 elements' activation energies of self-diffusion by 3% on average; 5 elements' diffusion coefficients at high temperatures by a factor of 6.9 on average (all too low); 7 tracers' activation energies in compounds by 27% on average (5 too high); and 4 tracers' diffusion coefficients in compounds by a factor of 110 on average (all too low). Those are in Al, Co, Cu, Mo, MoSi2, Ni2Si, Ni3Al, NiAl, TiAl and W, and we found no firm value for Ru, Rh or Ir. Only the compounds' tracers were outside our limits. Compounds were taken as exactly stoichiometric, though a slight excess of one element can move their energies by more than these misses.", "our_tests": "In r²SCAN, in five or six crystals of high symmetry, cells of over twice the size moved 24 single defects' formation energies by 2% on average (0.13 eV at most), and 10 vacancies' barriers by 2% (0.08 eV). One of those cells' 9 searches for an interstitial missed its lowest form, by 0.2 eV. Denser k-points moved such energies by under 1% on average, and prefactors by up to threefold. A second search, on another potential, repeated 20 of 20 defects' barriers, and VASP's single points differed on 13 by under 1% on average (0.04 eV at most). A search can still miss a lower form or route. ", "about": "As this defect travels it carries 1 Pt atom with it. A migration barrier is the highest saddle of the lowest route found on which the defect advances without end, over the lowest form that has the same atoms, which needn't lie on that route. How much it carries depends on its number too, so the activation energy adds its formation energy, with atoms taken from or given to the bulk. That is an effective energy at 300 °C, with the chemical potentials that the bulk's single defects set at the exact composition. Rates are from classical harmonic transition-state theory, with the forms in equilibrium with each other, and are poor for barriers under about 0.15 eV. All methods use r²SCAN's vibrations of all the free atoms, in which any mode under 1.0 THz counts as that, but for a saddle's unstable one. Diffusion is that of a walk on the listed hops. A hop with no prefactor of its own takes that of r²SCAN's limiting one, and a form with no vibrations of its own takes the entropy of r²SCAN's lowest. The walk's count of parallel paths can be threefold off. The temperatures stand for a working chip, an accelerated test and the hottest step in making its wiring, at zero pressure. The current's force isn't calculated here. Lengths are in Å, volumes in Å³, charges in e and moments in μB. Bader charges are rough, and are left out where the program found their basins unstable.", "search": {"about": "The potential tried the extra atom's hops, alone and in exchange with a neighbour. The defect could have at most two further misplaced atoms or empty sites, within about 5 Å. It sought no saddle over 7 eV. r²SCAN screened the likely hops by single points, and refined the lowest routes by climbing-image elastic bands.", "on the potential": {"forms": 4, "elastic bands": 46}, "in r²SCAN": {"single points": 7, "relaxations": 2, "elastic bands": 2}}, "effective formation energy of its lowest form, eV": {"r²SCAN": 0.5, "PBEsol": 0.36, "RPBE": 0.57, "spread": "0.21 eV, or 44% of their mean size"}, "supercell": [[-11.8111, 0.0, 0.0], [0.0, 0.0, -11.8111], [0.0, -11.8111, 0.0]], "perfect crystal, in r²SCAN": {"Al": {"mean Bader charge": 2.01, "mean Bader volume": 6.7}, "Pt": {"mean Bader charge": -4.03, "mean Bader volume": 38.2}}, "forms, with energies over each method's lowest": [{"form": 1, "energy, eV": {"r²SCAN": 0.0, "PBEsol": 0.0, "RPBE": 0.0}, "in r²SCAN": {"parts": [{"part": "Pt interstitial", "neighbours": {"Al": "8 at 2.66", "Pt": "6 at 2.92"}, "Bader charge": -1.74, "Bader volume": 21.3}], "structure": {"elements, in order": "Al64Pt33", "positions": [[-10.3934, -7.324, -7.3233], [-7.3879, -4.423, -4.4232], [-4.4232, -7.3897, -7.3902], [-1.483, -4.4221, -4.4218], [-1.4822, -4.423, -7.3882], [-10.3293, -1.4818, -4.4232], [-10.3263, -1.4821, -7.3904], [-7.3901, -10.3262, -4.4235], [-1.482, -7.3882, -4.4232], [-10.3295, -4.4235, -1.4822], [-10.3298, -4.4231, -4.4238], [-7.388, -1.4826, -1.482], [-10.3271, -7.3901, -1.4828], [-7.3905, -4.4234, -10.3266], [-7.3904, -4.4231, -7.3899], [-4.4215, -1.4837, -4.4215], [-4.4232, -1.4828, -7.3877], [-1.4826, -10.3293, -4.4233], [-1.4833, -10.3273, -7.3902], [-10.3268, -7.3907, -4.424], [-7.3904, -7.3898, -4.4236], [-4.4218, -4.4222, -1.4836], [-4.4217, -4.4219, -4.4214], [-1.4828, -1.4832, -1.4827], [-1.4832, -1.4831, -4.4218], [-10.3261, -10.3266, -1.4823], [-10.3262, -10.3269, -4.4237], [-7.3904, -7.3894, -1.4832], [-4.4232, -7.3872, -1.4825], [-1.4818, -4.4233, -10.3288], [-1.4828, -4.4224, -1.4829], [-10.3259, -1.4821, -10.3267], [-10.329, -1.482, -1.4819], [-7.3227, -10.3924, -10.3931], [-1.4824, -7.3908, -10.3263], [-10.3268, -4.4232, -7.3902], [-10.3268, -4.4235, -10.3264], [-7.3898, -1.4826, -7.3902], [-7.3228, -10.3927, -7.3234], [-4.423, -7.3872, -4.4233], [-7.3877, -1.4823, -4.4231], [-4.4236, -10.3288, -1.4823], [-4.4234, -10.3294, -4.4229], [-1.4818, -7.3882, -1.4825], [-7.3879, -4.4234, -1.4829], [-4.4237, -1.4826, -10.3294], [-4.422, -1.4837, -1.4829], [-1.4829, -10.3266, -10.3268], [-1.4823, -10.3288, -1.4819], [-10.3936, -7.3238, -10.3927], [-7.3231, -7.323, -10.3926], [-4.4227, -4.4231, -7.3876], [-4.4232, -4.4234, -10.3296], [-1.4829, -1.4825, -7.3882], [-1.4822, -1.4821, -10.3291], [-10.3922, -10.3937, -7.3231], [-10.3923, -10.3934, -10.3933], [-7.3237, -7.3234, -7.323], [-7.3898, -10.3263, -1.4826], [-4.4234, -7.3901, -10.3264], [-7.39, -1.4826, -10.3267], [-4.4235, -10.3263, -7.3902], [-4.4239, -10.3259, -10.3266], [-1.4827, -7.3904, -7.3904], [0.0341, -8.8597, -8.8577], [-5.9398, -8.8574, -8.8576], [-2.9527, -5.9115, -8.8587], [0.0066, -2.9521, -8.8585], [-2.9531, -8.8584, -5.9115], [-0.0182, -5.8881, -5.8885], [0.0065, -8.8592, -2.953], [-8.8583, -5.9401, -8.8578], [-5.9115, -2.9535, -8.8585], [-2.9539, 0.0061, -8.859], [-8.8579, -8.8584, -5.9401], [-5.8875, -5.8871, -5.8878], [-2.9524, -2.9529, -5.903], [-0.0182, -0.0176, -5.8888], [-5.9115, -8.8579, -2.9531], [-2.952, -5.9035, -2.9527], [-0.002, -2.9525, -2.9525], [-2.9532, -8.858, 0.0059], [-0.0173, -5.8888, -0.0171], [-8.857, 0.0345, -8.8582], [-8.8587, -2.9524, -5.9115], [-5.8875, -0.0183, -5.8878], [-8.8594, -5.9116, -2.9536], [-5.9035, -2.9526, -2.9525], [-2.9527, -0.0022, -2.952], [-8.8577, -8.8572, 0.034], [-5.8883, -5.8879, -0.018], [-2.9524, -2.953, -0.0021], [-0.0173, -0.0167, -0.0169], [-8.8581, 0.0061, -2.9527], [-8.8586, -2.9535, 0.0061], [-5.8884, -0.0176, -0.0178], [2.9521, 2.9529, 2.9517]]}}}, {"form": 2, "energy, eV": {"r²SCAN": 1.86, "PBEsol": 1.79, "RPBE": 1.77}, "in r²SCAN": {"parts": ["Pt vacancy", {"part": "Pt interstitial", "neighbours": {"Al": "4 at 2.52, 4 at 2.82", "Pt": "4 at 2.95"}}, {"part": "Pt interstitial", "neighbours": {"Al": "4 at 2.52, 4 at 2.82", "Pt": "4 at 2.95"}}], "the parts' distances from each other": [2.64, 2.64, 5.28]}}], "hops, with energies likewise": [{"hop": 1, "from form": 1, "to form": 2, "moves": ["Pt goes 2.67 Å along about ⟨100⟩, from Pt's site to off the sites"], "saddle, eV": {"r²SCAN": 2.58, "PBEsol": 2.51, "RPBE": 2.35}, "r²SCAN Vineyard prefactor from form 1, THz": 4.5}], "directions": {"in any direction": {"the hops in one period of r²SCAN's route, each in some orientation and sense": [1, 1], "limiting hop": {"r²SCAN": 1, "PBEsol": 1, "RPBE": 1}, "migration barrier, eV": {"r²SCAN": 2.58, "PBEsol": 2.51, "RPBE": 2.35, "spread": "0.22 eV, or 9% of their mean size"}, "activation energy, with its formation, eV": {"r²SCAN": 3.08, "PBEsol": 2.87, "RPBE": 2.93, "spread": "0.21 eV, or 7% of their mean size"}, "r²SCAN migration volume": 7.2, "rates": {"r²SCAN unstable mode, i THz": 2.4, "r²SCAN Vineyard prefactor from form 1, in the fixed cell, THz": 4.5, "prefactor with thermal expansion, as used, THz": 37.0, "log10 of the passages over one such saddle each way, per second, over the number of defects in the lowest form": {"100 °C": {"r²SCAN": -21.2, "PBEsol": -20.4, "RPBE": -18.2, "spread": 3.0}, "300 °C": {"r²SCAN": -9.1, "PBEsol": -8.5, "RPBE": -7.1, "spread": 2.0}, "400 °C": {"r²SCAN": -5.7, "PBEsol": -5.2, "RPBE": -4.1, "spread": 1.6}}}, "log10 of the defect's own diffusion coefficient at 300 °C, in cm²/s": {"r²SCAN": -23.9, "PBEsol": -23.3, "RPBE": -21.9}, "limiting saddle, in r²SCAN": {"moving atoms": [{"element": "Pt", "off the straight line": 0.0, "neighbours": {"Al": "4 at 2.41"}, "Bader charge": -2.24, "Bader volume": 31.6}], "structure": {"elements, in order": "Al64Pt33", "positions": [[-10.3726, -7.3301, -7.3302], [-7.432, -4.4096, -4.4096], [-4.3384, -7.1523, -7.1523], [-1.4915, -4.4242, -4.4243], [-1.4918, -4.431, -7.3895], [-10.3459, -1.4838, -4.4217], [-10.3296, -1.4726, -7.4115], [-7.4032, -10.3325, -4.4136], [-1.4918, -7.3894, -4.431], [-10.3459, -4.4217, -1.4838], [-10.3459, -4.4217, -4.4218], [-7.432, -1.496, -1.496], [-10.3296, -7.4115, -1.4726], [-7.4032, -4.4135, -10.3325], [-7.4032, -4.4135, -7.3841], [-4.4292, -1.4867, -4.4188], [-4.4419, -1.5202, -7.392], [-1.4918, -10.3271, -4.431], [-1.4377, -10.3206, -7.396], [-10.3296, -7.4115, -4.4329], [-7.4032, -7.3841, -4.4136], [-4.4292, -4.4188, -1.4868], [-4.4292, -4.4188, -4.4188], [-1.4915, -1.4813, -1.4813], [-1.4915, -1.4813, -4.4243], [-10.3296, -10.3051, -1.4726], [-10.3296, -10.3051, -4.4329], [-7.4032, -7.3841, -1.492], [-4.442, -7.3919, -1.5203], [-1.4919, -4.431, -10.3271], [-1.4915, -4.4242, -1.4813], [-10.3296, -1.4726, -10.3051], [-10.3459, -1.4838, -1.4838], [-7.3095, -10.3899, -10.3899], [-1.4378, -7.396, -10.3206], [-10.3296, -4.4329, -7.4115], [-10.3295, -4.4329, -10.3051], [-7.4032, -1.492, -7.3841], [-7.3095, -10.3898, -7.3268], [-4.4419, -7.392, -4.3853], [-7.432, -1.4959, -4.4096], [-4.4419, -10.3247, -1.5203], [-4.4419, -10.3246, -4.3853], [-1.4919, -7.3895, -1.4745], [-7.432, -4.4095, -1.496], [-4.4419, -1.5203, -10.3247], [-4.4292, -1.4867, -1.4868], [-1.4378, -10.3206, -10.3206], [-1.4919, -10.3271, -1.4745], [-10.3725, -7.3301, -10.3865], [-7.3093, -7.3268, -10.3898], [-4.4419, -4.3853, -7.392], [-4.4419, -4.3852, -10.3247], [-1.4918, -1.4745, -7.3895], [-1.4918, -1.4745, -10.3271], [-10.3725, -10.3865, -7.3301], [-10.3726, -10.3864, -10.3865], [-7.3093, -7.3269, -7.3268], [-7.4032, -10.3325, -1.492], [-4.3383, -7.1521, -10.5645], [-7.4032, -1.492, -10.3325], [-4.3384, -10.5642, -7.1524], [-4.3384, -10.5643, -10.5643], [-1.4378, -7.396, -7.396], [0.078, -8.8583, -8.8583], [-4.3867, -8.8582, -8.8585], [-2.9437, -5.9276, -8.8583], [-0.0127, -2.9528, -8.8583], [-2.9437, -8.8583, -5.9276], [-0.0046, -5.8882, -5.8883], [-0.0127, -8.8583, -2.9527], [-8.8215, -5.9562, -8.8583], [-5.9384, -2.9528, -8.8583], [-2.9437, 0.0221, -8.8583], [-8.8216, -8.8583, -5.9562], [-5.9414, -5.8618, -5.8618], [-2.9523, -2.9527, -5.9053], [-0.0046, -0.0173, -5.8883], [-5.9384, -8.8583, -2.9528], [-2.9522, -5.9053, -2.9528], [-0.0125, -2.9528, -2.9528], [-2.9437, -8.8583, 0.0221], [-0.0046, -5.8883, -0.0172], [-8.8216, 0.0506, -8.8583], [-8.8957, -2.9528, -5.9173], [-5.9414, -0.0437, -5.8618], [-8.8958, -5.9172, -2.9528], [-5.9221, -2.9527, -2.9528], [-2.9522, -0.0002, -2.9528], [-8.8216, -8.8583, 0.0506], [-5.9414, -5.8617, -0.0438], [-2.9522, -2.9527, -0.0002], [-0.0046, -0.0172, -0.0173], [-8.8958, 0.0117, -2.9528], [-8.8958, -2.9528, 0.0117], [-5.9414, -0.0438, -0.0438], [3.0818, 2.9528, 2.9527]]}}}}, "for reference, copper's vacancy, calculated alike": {"migration barrier, eV": {"r²SCAN": 0.81, "PBEsol": 0.82, "RPBE": 0.69}, "activation energy, with its formation, eV": {"r²SCAN": 1.96, "PBEsol": 2.07, "RPBE": 1.68}}, "run_times": ["r²SCAN relaxation of the crystal, and its stresses in each functional, in our DFT code (3 atoms): 39 s on 16 vCPUs (AMD EPYC).", "r²SCAN relaxation in our DFT code, 3 runs (96 to 97 atoms): 9 to 14 s each on one H200.", "r²SCAN single point, with a search for lower electronic states, in our DFT code, 4 runs (96 to 97 atoms): 14 to 16 s each on one H200.", "PBEsol single point, with a search for lower electronic states, in our DFT code, 4 runs (96 to 97 atoms): 10 to 11 s each on one H200.", "RPBE single point, with a search for lower electronic states, in our DFT code, 4 runs (96 to 97 atoms): 10 to 14 s each on one H200.", "r²SCAN vibrations in our DFT code, 4 runs (96 to 97 atoms): 13 to 191 s each on one H200.", "search for forms and paths on a learned potential (97 atoms): 374 s on 16 vCPUs (AMD EPYC).", "r²SCAN single points on proposed structures in our DFT code, 2 runs (97 atoms): 8 to 18 s each on one H200.", "r²SCAN climbing-image elastic band in our DFT code, 2 runs (97 atoms): 32 to 52 s each on one H200."]}